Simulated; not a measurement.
{"step": "SiHN(C(CH3)(NCH3))(CH3)* → Me-amd* + SiH*", "abbreviations": {"Me-amd": "N,N'-dimethylacetamidinate, C4H9N2"}, "face": "ScSi(010)", "method": "r²SCAN+rVV10 single points in two plane-wave PAW programs, our DFT code and VASP 6.6.1 (at 600 eV, mostly on its GW or hard potentials, with real-space projectors and from a rough start in RPBE), on a saddle and the minima on its two sides, as rev-vdW-DF2 made them from a learned potential's path. They share the slab of 64 atoms, the k-mesh and the smearing. Both values are without spin, so that they can be compared. rev-vdW-DF2 found no moment at the saddle, though r²SCAN may have a lower, magnetic state. The minima needn't be the lowest states of the reactants and products, and a star marks what is adsorbed. This tests the programs, and says nothing of the functional's own error.", "bonded": {"before": "N to 1 Sc (×2); Si to 4 Sc and 1 Si; H to 1 Sc", "top": "N to 1 Sc (×2); Si to 4 Sc and 1 Si; H to 1 Sc", "after": "N to 1 Sc (×2); Si to 3 Sc and 1 Si; H to 1 Sc"}, "top_above_the_minimum_before_it_eV": {"our DFT code": 0.049, "VASP": 0.049, "difference": "0.000 eV, of values near zero"}, "top_above_the_minimum_after_it_eV": {"our DFT code": 0.326, "VASP": 0.332, "difference": "0.006 eV, 1.8% of their mean size"}, "run_times": ["r²SCAN+rVV10 single point on a slab in our DFT code, with a search for lower electronic states, 3 runs (81 atoms): 229 to 848 s each on 16 vCPUs (Intel Xeon)."]}